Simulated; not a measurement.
{"property": "segregation of a dopant, solute or vacancy to a planar fault", "host": "NiAl", "host_structure": "B2", "fault": "antiphase boundary on (1 1 0), with a shift of 1/2[1 -1 1]", "guest": "Si on a site of Ni", "series": ["Guests on sites of Ni at the antiphase boundary on (1 1 0), with a shift of 1/2[1 -1 1] in B2 NiAl"], "definition": "A segregation energy is that of the cell with the guest at a site, less that with it at the reference, 11.2 Å from the fault's middle. A negative one means that the fault binds the guest. As the clean fault relaxed, its two sides moved 0.8 Å sideways from the ideal structure's.", "method": "r²SCAN, with plane waves and PAW, in a fixed periodic cell of 144 sites, in which the faults lie 24 Å apart and the guest 8.1 Å from its images. The learned potential PET-MAD, which knows no charge, relaxed 15 starts, with the guest or its neighbours pushed off each site. r²SCAN relaxed every atom, from each ideal site, keeping each start's symmetry. The plane waves faded out smoothly about a cutoff of 480 eV, with Gaussian smearing of 0.2 eV, and energies are taken to zero width. It was relaxed on 3×3×1 k-points, and its energy is on 9×8×2. The DFT code's search for lower electronic states ran on each final structure, on the coarser mesh, and included magnetic ones. PBEsol and RPBE repeated the main sites as single points on r²SCAN's structures, at 360 and 360 eV. The structures were scaled by 0.999 for PBEsol and 1.018 for RPBE, which brings the pure host to that functional's own volume. There is no spin–orbit coupling, and no vibration or temperature. Neighbours are listed out to 3.03 Å, or to 1.22 times the nearest one's distance if that is more.", "known_errors": "These segregation energies haven't been checked against measurements. Wider or longer cells, or denser k-meshes, moved the energies of ten substitutional solutes in nonmagnetic elemental metals by 0.005 eV (5%) on average, and at most by 0.02. Larger cells weren't tried in compounds. A search with three times the starts and no symmetry changed one of 13 cases drawn at random, none of them an interstitial, by over 0.01 eV. That was Ni in TiN, by 0.06, which can leave its site in several directions. A metal's expansion is an estimate, corrected by the finer mesh's stress and a guessed stiffness, and can differ by 0.05 Å from its relaxed structure's.", "segregation_energy_on_the_site_nearest_the_fault's_middle_eV": {"r2SCAN": -0.735, "PBEsol": -0.725, "RPBE": -0.667}, "agreement": "The methods agree on the sign. They span 0.068, or 10% of their mean size.", "sites": [{"height_ang": -1.04, "segregation_energy_eV": {"r2SCAN": -0.735, "PBEsol": -0.725, "RPBE": -0.667}, "r2SCAN": {"without_the_guest": {"neighbours_ang": "2 Al at 2.468, 2 Al at 2.477, 2 Al at 2.484, 1 Al at 2.497, 2 Ni at 2.673, 4 Ni at 2.864", "bader_charge_e": -1.8}, "neighbours_ang": "2 Ni at 2.359, 1 Al at 2.495, 2 Al at 2.543, 2 Al at 2.626, 2 Al at 2.716, 1 Ni at 2.808, 1 Ni at 2.815, 1 Ni at 3.003", "move_off_the_site_ang": 0.29, "segregation_on_the_coarser_mesh_eV": -0.701}}, {"height_ang": -3.07, "segregation_energy_eV": {"r2SCAN": 0.07, "PBEsol": 0.073, "RPBE": 0.059}, "r2SCAN": {"without_the_guest": {"neighbours_ang": "2 Al at 2.449, 6 Al at 2.480, 1 Ni at 2.835, 4 Ni at 2.864, 1 Ni at 2.874", "bader_charge_e": -2.0}, "neighbours_ang": "2 Al at 2.529, 2 Al at 2.556, 2 Al at 2.572, 2 Al at 2.582, 1 Ni at 2.776, 2 Ni at 2.797, 1 Ni at 2.804, 1 Ni at 2.857, 1 Ni at 2.911", "move_off_the_site_ang": 0.05, "bader_charge_e": -1.85, "segregation_on_the_coarser_mesh_eV": 0.067}}, {"height_ang": -5.08, "segregation_energy_eV": {"r2SCAN": -0.036}, "r2SCAN": {"without_the_guest": {"neighbours_ang": "2 Al at 2.476, 6 Al at 2.484, 1 Ni at 2.835, 2 Ni at 2.864, 3 Ni at 2.874", "bader_charge_e": -1.92}, "neighbours_ang": "2 Al at 2.556, 2 Al at 2.567, 2 Al at 2.577, 2 Al at 2.583, 1 Ni at 2.769, 2 Ni at 2.789, 1 Ni at 2.800, 1 Ni at 2.866, 1 Ni at 2.898", "move_off_the_site_ang": 0.04, "bader_charge_e": -1.78, "segregation_on_the_coarser_mesh_eV": -0.049}}, {"height_ang": -9.14, "segregation_energy_eV": {"r2SCAN": 0.001}, "r2SCAN": {"without_the_guest": {"neighbours_ang": "8 Al at 2.481, 1 Ni at 2.856, 5 Ni at 2.864", "bader_charge_e": -1.93}, "neighbours_ang": "6 Al at 2.567, 2 Al at 2.582, 2 Ni at 2.792, 1 Ni at 2.796, 1 Ni at 2.811, 1 Ni at 2.852, 1 Ni at 2.862", "move_off_the_site_ang": 0.02, "bader_charge_e": -1.78, "segregation_on_the_coarser_mesh_eV": 0.004}}, {"height_ang": -11.16, "role": "the reference", "stands_at_eV": 0.0, "r2SCAN": {"without_the_guest": {"neighbours_ang": "8 Al at 2.480, 6 Ni at 2.864", "bader_charge_e": -1.94}, "neighbours_ang": "4 Al at 2.567, 4 Al at 2.572, 2 Ni at 2.796, 2 Ni at 2.825, 1 Ni at 2.835, 1 Ni at 2.841", "move_off_the_site_ang": 0.01, "bader_charge_e": -1.79}}], "relaxation_volume_at_the_reference_from_the_cell's_pressure_r2SCAN_ang3": 4.5, "clean_fault_r2SCAN": {"energy_mJ_per_m2": 550, "expansion_along_the_normal_ang": 0.09, "volume_for_each_site_ang3": 11.79}, "perfect_crystal_r2SCAN": {"space_group": "Pm-3m (221)", "unstrained_cell_to_which_the_indices_refer": {"a_ang": 2.864, "b_ang": 2.864, "c_ang": 2.864, "alpha": 90.0, "beta": 90.0, "gamma": 90.0}, "bulk_modulus_at_fixed_shape_and_sites_GPa": 176}, "structures_r2SCAN": {"about": "The atoms are those nearest the guest, in Å from it, with z along the fault's normal.", "cell_ang": [[0.0, 8.1, 0.0], [-8.592, 0.0, 0.0], [-1.432, -2.842, 24.389]], "at_a_height_of_-1.04_ang": ["Si 0.000 0.000 0.000", "Ni -1.371 -0.655 1.805", "Ni 1.369 -0.657 1.806", "Al -0.001 1.483 2.007", "Al 1.487 -2.036 -0.324", "Al -1.492 -2.035 -0.325", "Al 1.431 2.179 -0.301", "Al -1.437 2.179 -0.302", "Al 1.433 0.099 -2.304", "Al -1.439 0.099 -2.304", "Ni 2.794 0.097 -0.265", "Ni -2.801 0.097 -0.264", "Ni -0.003 -1.945 -2.288", "Ni -0.003 2.171 -2.335", "Al -0.002 -2.710 1.894", "Al 2.851 1.367 1.901", "Al -2.854 1.367 1.901", "Al -0.001 -0.649 3.874", "Ni -0.003 -3.957 -0.294", "Ni 2.861 -1.915 -2.301", "Ni -2.866 -1.915 -2.301", "Ni 1.454 3.418 1.854", "Ni -1.459 3.417 1.854", "Ni 2.851 2.100 -2.267", "Ni -2.857 2.099 -2.268", "Ni -0.003 0.128 -4.277", "Al 2.879 -2.673 1.899", "Al -2.881 -2.673 1.899", "Ni 1.448 1.379 3.913", "Ni -1.452 1.379 3.913"], "at_the_reference": ["Si 0.000 0.000 0.000", "Al 1.481 2.095 0.001", "Al -1.482 2.094 -0.001", "Al 1.478 -2.100 -0.002", "Al -1.479 -2.100 -0.003", "Al 1.480 -0.004 2.103", "Al -1.481 -0.005 2.103", "Al 1.480 -0.005 -2.105", "Al -1.481 -0.006 -2.104", "Ni 2.795 -0.003 0.002", "Ni -2.798 -0.003 0.002", "Ni -0.001 1.995 1.999", "Ni 0.000 1.995 -2.000", "Ni -0.001 -2.008 2.001", "Ni 0.000 -2.010 -2.008", "Ni -0.001 4.047 0.002", "Ni 2.866 2.015 2.026", "Ni -2.868 2.015 2.026", "Ni 2.866 2.018 -2.027", "Ni -2.866 2.017 -2.027", "Ni -0.001 -0.001 4.051", "Ni 2.865 -2.029 2.024", "Ni -2.866 -2.030 2.024", "Ni 2.867 -2.026 -2.028", "Ni -2.868 -2.027 -2.028", "Ni -0.001 -0.002 -4.059"]}, "run_times": ["r²SCAN relaxation of the perfect crystal, in the DFT code (2 atoms): 16 s on 8 vCPUs (AMD EPYC).", "a search of a boundary's structures on the learned potential PET-MAD (24 atoms): 40 s on 16 vCPUs (AMD EPYC).", "r²SCAN relaxation of a fault, with single points of it and of the perfect crystal, in the DFT code (24 atoms): 543 s on 16 vCPUs (AMD EPYC).", "a search of a guest's sites and forms on the learned potential PET-MAD (144 atoms): 39 s on 16 vCPUs (Intel Xeon).", "r²SCAN runs of the wide cell without a guest, in the DFT code, 2 runs (144 atoms): 328 to 497 s each on 16 vCPUs (AMD EPYC).", "r²SCAN relaxation and single point of a guest at one site, in the DFT code, 5 runs (144 atoms): 560 to 921 s each on 32 vCPUs (AMD EPYC, Intel Xeon).", "PBEsol search for the perfect crystal's volume, in the DFT code (2 atoms): 5 s on 8 vCPUs (AMD EPYC).", "PBEsol single points on r²SCAN's structures, in the DFT code, 3 runs (144 atoms): 564 to 640 s each on 16 vCPUs (AMD EPYC).", "RPBE search for the perfect crystal's volume, in the DFT code (2 atoms): 7 s on 8 vCPUs (AMD EPYC).", "RPBE single points on r²SCAN's structures, in the DFT code, 3 runs (144 atoms): 543 to 652 s each on 16 vCPUs (AMD EPYC)."]}